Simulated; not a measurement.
{"formula": "Ra4RhI4", "space_group": "C2/m", "property": "orbital make-up of the electronic states", "method": {"name": "r²SCAN+rVV10, with Löwdin's projections of the states", "program": "our DFT code", "known_error": "In our tests on 61 crystals, our DFT code and VASP agreed within 0.05 eV on a centre and 1 point on a share nine times in ten, but another choice of orbitals often changes a share by 10 to 60% of itself, and typically moves a centre by 0.1 eV, or by 0.3 for an early metal's d and 0.7 for a metal's p."}, "notes": ["Our DFT code projects the states on free atoms' orbitals, made orthogonal by Löwdin's method, and our own script averages over energy, so counts and shares are approximate.", "A shell's centre is the mean energy of the middle 80% of its filled states, over all its element's atoms, and its marks are the means around their 10% and 90% points. Its count includes its share of the bonds, so a formally empty shell has one too.", "Energies are from the Fermi level, and states are counted down to −12 eV, or −17 for I 5p. A shell may have gaps between its marks, so its centre is a mean and needn't be a level. Weight in a distant band can pull a mark far out, and the centre too.", "Densities of states are of both spins, and are converged to about 5%, except beside narrow peaks and in dips. Those at the Fermi level are averaged over about 0.1 eV, so beside a steep edge they take in its tail.", "The rest of the states lies in shells that aren't named, such as most elements' outer s, or in no orbital, as between the atoms. Most metals' empty p shells aren't projected on, so their neighbours' counts and shares take in part of that weight.", "The empty d shell of Ra is projected on for the shares, and not for the counts.", "The d shell of Ra is wide enough to take in part of the neighbours' states, so its weight at the Fermi level can be too high.", "These states are calculated without spin–orbit coupling, which would split I 5p.", "The remaining notes are on the crystal's structure and ground state.", "Nearly all the compounds of Ra from which the hull is built are copies of like elements' compounds, so a missing competing phase is likelier than usual."], "structure": {"cell": {"a": 17.529, "b": 4.824, "c": 11.567, "beta": 119.13}, "sites": [["Ra", "4i", 0.1678, 0, 0.2619], ["Ra", "4i", 0.4244, 0, 0.1109], ["Rh", "2a", 0, 0, 0], ["I", "4i", 0.2106, 0, 0.812], ["I", "4i", 0.387, 0, 0.5621]], "relaxed_in": "r²SCAN+rVV10", "starting_structure": "a guess, made by putting other elements into another crystal's structure, with its cell estimated from like compounds, by learned potentials and a fit to DFT's volumes"}, "values": {"filled_shells": {"Rh 4d": {"electrons_per_atom": 9.1, "centre_eV": -1.75, "lower_mark_eV": -2.0, "upper_mark_eV": -1.5}, "I 5p": {"electrons_per_atom": 5.7, "centre_eV": -4.58, "lower_mark_eV": -5.2, "upper_mark_eV": -4.0}}, "states_at_the_fermi_level_per_eV_per_atom": 0.27, "mean_states_per_eV_per_atom_in_ranges_from_the_fermi_level": {"−1.5 to 0 eV": 0.19, "−0.3 to 0 eV": 0.36, "0 to 0.3 eV": 0.26, "0 to 1.5 eV": 0.56}, "shares_at_the_fermi_level_percent": {"Ra 6d": 67, "I 5p": 5, "Rh 4d": 2, "the rest": 26}, "states_at_the_fermi_level_per_eV_per_atom_of_its_element": {"Ra 6d": 0.41, "Rh 4d": 0.047, "I 5p": 0.031}}, "ground_state": {"method": "r²SCAN+rVV10", "program": "our DFT code", "energy_above_hull_meV_per_atom": 39, "magnetic_order": "none"}, "notes_on_the_results": {"notes": ["Within 1.5 eV of the Fermi level the density of states, per eV and atom and averaged over about 0.1 eV, is highest (1.57) at the lower end of that range. Unaveraged, it is under 0.002, as in a gap or a very light band, from about −1.19 to −0.39 eV."]}, "run_times": {"this_property": ["Our DFT code, r²SCAN+rVV10 single point with density of states, 2 runs (9 atoms, 8×8×8 k-mesh, 15×15×15 k-mesh for the density of states): 6.6 to 6.7 min each on 16 vCPUs (Intel Xeon).", "Of these, the runs added for the analysis of the shells (methods run: r²SCAN+rVV10) used 1.8 vCPU-hours.", "Of these, the runs added for the analysis of the Fermi level (methods run: r²SCAN+rVV10) used 1.8 vCPU-hours.", "A calculation may also rest on runs that weren't added for it."]}}